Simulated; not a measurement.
{"title": "Ordered monolayers of R–Si(OH)₃ (R = 1H,1H,2H,2H-perfluorodecyl) on hydroxylated monoclinic HfO₂(-111), with 2.3 terminal OH and 2.3 bridging OH per nm²", "method": "Plane-wave PAW DFT in VASP 6.6.1, at 0 K with no vibrations. rev-vdW-DF2 relaxed the structures, and r²SCAN+rVV10, optB88-vdW and BEEF-vdW are single points on those. The three vdW-DFs use VASP's recommended PAW datasets at 500 eV, and r²SCAN+rVV10 harder ones at 600 eV. The single points have real-space projectors, a dipole correction and on a metal a finer mesh of k-points than the relaxations. Smearing is Gaussian, of 0.15 eV on a metal and otherwise 0.03, and energies are extrapolated to none. At each density, rigid molecules with extended chains were packed from random starts, the learned potential PET-MAD-S with D3 relaxed and varied the best of those, and DFT relaxed the lowest few. The free molecule is the lowest of up to four conformers, with its chain extended.", "known_errors": "This kind of calculation missed our marks against measured monolayers, each of which was compared at its measured density, or else at the one with the lowest energy per molecule. For 33 layers the change of work function was off by 0.5 to 0.6 eV (69 to 87%, by the functional), mostly too negative, which is about as poor as guessing one value. Only 8 of those were measured from a clean face, and there rev-vdW-DF2 was off by 0.4 eV (56%). The tilts of 22 were off by 23° (109%), mostly too large. The thicknesses of 13 were off by 18%, and the densities of 18 by 19%, both mostly too small. The energies are unchecked. A second, harder search of 55 random layers found a packing over 0.1 eV lower for 3 of them, by up to 0.3 eV (16%). It moved their changes of work function, which depend strongly on the packing, by about 0.14 eV (12%) on average, and by up to 1.6 eV. Finer k-points moved 16 layers' energies by at most 0.02 eV (0.3% on average). The layer is a perfect crystal with at most three molecules in its cell, on a flat face. So small a cell can space the heads unevenly, which overstates a layer's crowding. A real layer has disordered chains, domains and pinholes, and may rebuild the face, as thiolates do on Cu, Ag and Au by binding adatoms. The search started from the stated form of the head, with acidic protons free to move, so another form may be lower. No barrier to forming the layer, or to its falling apart, was calculated. The energies leave out the entropy that a gas loses on binding, and any solvent, so they don't by themselves say which density forms. Its silanols aren't condensed with each other, as a real silane layer's partly are.", "face": {"name": "hydroxylated monoclinic HfO₂(-111), with 2.3 terminal OH and 2.3 bridging OH per nm²", "made": "The slab was cut from the bulk crystal, with 3 trilayers, of which the lowest is held. Water was split on it, at places that were sought with the learned potential PET-MAD and ranked in r²SCAN+rVV10. Its back has the same ending, which is held too. It keeps the lattice constants of r²SCAN+rVV10, and was relaxed again in each layer's own cell.", "caveat": "A terminal OH can lean over to bridge two Hf at almost no change of energy, so an adsorbate can move it. On the like face of ZrO₂ every OH is bridging."}, "molecule": {"formula": "C₁₀H₇F₁₇O₃Si", "smiles": "O[Si](O)(O)CCC(F)(F)C(F)(F)C(F)(F)C(F)(F)C(F)(F)C(F)(F)C(F)(F)C(F)(F)F", "R": "1H,1H,2H,2H-perfluorodecyl"}, "equation": "O–H* + R–Si(OH)₃ → O–Si(OH)₂R* + H₂O", "notation": "* marks what is on the face, and a negative energy is downhill from the clean face and the gas. A tilt is from the face's normal, and the thickness runs from the clean face's highest atom to each molecule's highest, both other than H, and is averaged over the cell's molecules. The change of work function is that of the vacuum level over the face, against that under the slab. It leaves out band bending.", "layers": [{"molecules_per_nm²": 2.29, "area_per_molecule_Å²": 43.7, "molecules_in_the_cell": 1, "k_points": "3×3", "energy_of_the_equation_per_molecule_eV": {"rev-vdW-DF2": -2.06, "r²SCAN+rVV10": -2.35, "optB88-vdW": -2.59, "BEEF-vdW": -1.77}, "energy_per_area_in_rev-vdW-DF2_eV_per_nm²": -4.7, "change_of_work_function_eV": {"rev-vdW-DF2": -0.27, "r²SCAN+rVV10": -0.26, "optB88-vdW": -0.27, "BEEF-vdW": -0.23}, "tilt_of_each_tail_degrees": [56], "thickness_Å": 9.5, "gauche_bonds_within_the_cell's_tails": 0, "each_molecule's_bonds_to_the_face_Å": ["Si–O 1.66, O–Hf 2.24, O–Hf 2.48"], "packings_relaxed_with_the_potential": 69, "DFT's_other_packings_above_it_eV_per_molecule": [0.01, 0.19], "doubts": ["Some of these results are doubtful; see the notes after them."], "notes_on_the_results": {"doubts": ["Protons moved as it relaxed. In each cell the molecules have given 1 to the face, where by the equation they give none. The values are of the relaxed structure.", "Protons have made water of 1 of the face's own O in each cell, which stays in the layer.", "One of the face's O has moved by 1.1 Å under the layer, and the values include that change of the face."]}}], "structure_of_one_layer": {"molecules_per_nm²": 2.29, "cell_Å": [[6.265, 3.678, 0.0], [-5.605, 3.678, 0.0], [0.0, 0.0, 48.0]], "atoms_Å": ["O 0.93 4.41 1.55 held", "H 0.15 4.44 1.00 held", "O -4.04 3.06 2.19 held", "H 1.71 6.00 1.79 held", "O 4.99 4.11 2.72 held", "O -1.43 4.20 2.89 held", "Hf -2.37 2.31 3.26 held", "O 1.74 1.99 3.31 held", "Hf 3.76 2.56 3.47 held", "Hf 0.65 3.84 3.48 held", "O 2.65 4.37 3.53 held", "Hf 0.51 0.41 3.79 held", "O 0.21 5.79 4.19 held", "O -0.56 2.25 4.38 held", "O -3.37 3.20 4.73 held", "O 3.72 2.82 5.44", "O 1.03 3.86 5.80", "O 0.20 0.30 5.96", "Hf -0.12 5.67 6.32", "Hf -0.26 2.31 6.56", "O -1.40 4.09 6.49", "Hf -3.35 3.51 6.74", "O -2.23 1.68 6.76", "Hf 2.79 3.77 7.02", "O 1.76 1.82 7.30", "O 1.64 5.62 7.54", "O 4.49 2.85 7.93", "O -0.22 2.78 8.57", "O -2.99 3.62 8.87", "O 2.40 3.67 9.14", "Hf 1.48 1.73 9.43", "O 0.08 5.10 10.12", "Hf 1.99 5.68 9.65", "Hf 4.49 3.26 9.99", "O -5.39 3.80 9.56", "Hf -1.29 3.55 10.10", "O -2.28 1.63 10.24", "O -2.39 5.35 10.61", "O 0.32 2.38 11.10", "O 1.90 6.02 11.83", "H 2.73 6.26 12.32", "Si -0.50 1.62 12.32", "O -1.72 2.88 12.45", "O -1.00 0.11 12.03", "C 0.54 1.74 13.88", "C 1.17 3.13 14.02", "C 1.97 3.29 15.29", "F 1.23 2.92 16.39", "F 3.09 2.47 15.27", "C 2.45 4.76 15.51", "F 3.25 5.09 14.45", "F 1.34 5.57 15.47", "C 3.24 5.07 16.83", "F 2.46 4.72 17.89", "F 4.37 4.31 16.83", "C 3.66 6.58 17.00", "F 2.55 7.36 16.93", "F 4.49 6.91 15.96", "C 4.40 6.89 18.36", "F 5.51 6.11 18.43", "F 3.56 6.57 19.39", "C 4.83 8.39 18.54", "F 5.63 8.75 17.49", "F 3.71 9.17 18.52", "C 5.61 8.69 19.87", "F 6.75 7.94 19.90", "F 4.83 8.34 20.93", "C 6.03 10.18 20.06", "F 6.70 10.28 21.23", "F 6.83 10.60 19.06", "F 4.94 10.99 20.12", "H -1.56 3.53 13.16", "H 0.41 -0.81 12.12", "H -0.06 1.48 14.76", "H 1.34 0.98 13.81", "H 0.40 3.93 14.03", "H 1.83 3.36 13.17"]}, "run_times": ["rev-vdW-DF2 relaxation of a molecule in VASP, with the learned potential PET-MAD-S choosing the steps, 2 runs (38 atoms): 879 to 1,079 s each on 32 vCPUs (AMD EPYC).", "single points of a molecule in VASP, in rev-vdW-DF2, optB88-vdW, BEEF-vdW (38 atoms): 2,614 s on 32 vCPUs (AMD EPYC).", "single points of a molecule in VASP, in r²SCAN+rVV10 (38 atoms): 759 s on 32 vCPUs (AMD EPYC).", "rev-vdW-DF2 relaxation of a molecule in VASP, with the learned potential PET-MAD-S choosing the steps (3 atoms): 206 s on 8 vCPUs (AMD EPYC).", "single points of a molecule in VASP, in rev-vdW-DF2, optB88-vdW, BEEF-vdW (3 atoms): 410 s on 8 vCPUs (AMD EPYC).", "single points of a molecule in VASP, in r²SCAN+rVV10 (3 atoms): 295 s on 8 vCPUs (AMD EPYC).", "search over packings with the learned potential PET-MAD-S and D3 (77 atoms): 898 s on 16 vCPUs (AMD EPYC).", "rev-vdW-DF2 relaxation in VASP, with the learned potential PET-MAD-S choosing the steps, 3 runs (77 atoms): 405 to 690 s each on 32 vCPUs (AMD EPYC).", "rev-vdW-DF2 relaxation in VASP, with the learned potential PET-MAD-S choosing the steps, 2 runs (42 atoms): 672 to 1,117 s each on 16 vCPUs (AMD EPYC).", "single points in VASP, in rev-vdW-DF2, optB88-vdW, BEEF-vdW (77 atoms): 687 s on 32 vCPUs (AMD EPYC).", "single points in VASP, in r²SCAN+rVV10, 2 runs (42 to 77 atoms): 700 to 1,608 s each on 32 vCPUs (AMD EPYC, Intel Xeon).", "single points in VASP, in rev-vdW-DF2, with spin (77 atoms): 600 s on 32 vCPUs (AMD EPYC).", "single points in VASP, in rev-vdW-DF2, optB88-vdW, BEEF-vdW (42 atoms): 705 s on 16 vCPUs (AMD EPYC)."]}